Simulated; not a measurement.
{"formula": "Sr3ZrSi2O9", "space_group": "P2_1/c", "property": "elastic stiffness", "method": {"name": "r²SCAN, from the stresses under strains of about 1% with the atoms relaxed, at 0 K", "program": "dft", "known_error": "In our tests of r²SCAN on semiconductors and insulators without moments, the bulk modulus was typically 6% from the measured one (167 crystals), and the shear modulus 4%, mostly too high (57)."}, "notes": ["The constants are the independent ones, in Voigt's notation, with x along a and y in the plane of a and b.", "The first three moduli are a polycrystal's, as Hill's means of Reuss's and Voigt's bounds, and they give the sound speeds and the Debye temperature. The hydrostatic bulk modulus is a single crystal's, in the limit of zero pressure. The minimum conductivity is Cahill's estimate of what vibrations alone would carry in the same solid fully disordered, at high temperature, and isn't the crystal's.", "An elastically stable crystal can still have unstable vibrations.", "The remaining notes are on the crystal's structure and ground state.", "The gap in r²SCAN is typically 20 to 30% too narrow, by our tests."], "values": {"bulk_modulus_GPa": 104, "shear_modulus_GPa": 55.1, "young_modulus_GPa": 141, "poisson_ratio": 0.28, "elastically_stable": true, "elastic_constants_GPa": {"C11": 189, "C12": 60.0, "C13": 73.4, "C22": 176, "C23": 69.2, "C33": 171, "C44": 58.2, "C55": 61.3, "C66": 47.4, "C15": 15.5, "C25": 4.5, "C35": 2.8, "C46": -0.3}, "density_g_per_cm3": 4.27, "hydrostatic_bulk_modulus_GPa": 104, "bulk_modulus_bounds_GPa": [104, 105], "shear_modulus_bounds_GPa": [54.6, 55.6], "universal_anisotropy_index": 0.1, "bulk_over_shear_modulus": 1.89, "young_moduli_along_x_y_z_GPa": [148, 142, 129], "linear_compressibilities_along_x_y_z_per_TPa": [3.08, 3.41, 3.15], "longitudinal_sound_speed_km_per_s": 6.45, "transverse_sound_speed_km_per_s": 3.59, "mean_sound_speed_km_per_s": 4.0, "debye_temperature_K": 490, "minimum_lattice_thermal_conductivity_W_per_m_K": 1.3}, "structure": {"cell": {"a": 7.597, "b": 10.368, "c": 10.943, "beta": 91.24}, "sites": [["Sr", "4e", 0.1182, 0.1594, 0.0804], ["Sr", "4e", 0.3688, 0.0796, 0.3856], ["Sr", "4e", 0.3697, 0.6841, 0.4053], ["Zr", "4e", 0.1192, 0.5582, 0.1122], ["Si", "4e", 0.1679, 0.6271, 0.6897], ["Si", "4e", 0.4069, 0.137, 0.7966], ["O", "4e", 0.0821, 0.5074, 0.7628], ["O", "4e", 0.0889, 0.1104, 0.5078], ["O", "4e", 0.1061, 0.7302, 0.2334], ["O", "4e", 0.1462, 0.6014, 0.5453], ["O", "4e", 0.3147, 0.0051, 0.7486], ["O", "4e", 0.3259, 0.6118, 0.0176], ["O", "4e", 0.359, 0.2368, 0.2154], ["O", "4e", 0.3797, 0.6132, 0.7315], ["O", "4e", 0.3813, 0.1646, 0.9401]], "relaxed_in": "r²SCAN", "starting_structure": "a guess, made by putting other elements into another crystal's structure, and relaxing or resizing it with learned potentials"}, "ground_state": {"method": "r²SCAN", "program": "dft", "energy_above_hull_meV_per_atom": 0, "magnetic_order": "none"}, "run_times": {"this_property": ["r²SCAN relaxation in a fixed cell for the elastic constants, 9 runs (60 atoms, 24 k-points): from 30 s to 2.5 min (both of those: 6 steps) on 16 vCPUs, summing to 13 min."]}}